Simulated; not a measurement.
{"formula": "K2PbP2O7", "space_group": "P-1", "property": "orbital make-up of the electronic states", "method": {"name": "r²SCAN, with Löwdin's projections of the states", "program": "our DFT code", "known_error": "In our tests on 61 crystals, our DFT code and VASP agreed within 0.05 eV on a centre and 1 point on a share nine times in ten, but another choice of orbitals often changes a share by 10 to 60% of itself, and typically moves a centre by 0.1 eV, or by 0.3 for an early metal's d and 0.7 for a metal's p."}, "notes": ["Our DFT code projects the states on free atoms' orbitals, made orthogonal by Löwdin's method, and our own script averages over energy, so counts and shares are approximate.", "A shell's centre is the mean energy of the middle 80% of its filled states, over all its element's atoms, and its marks are the means around their 10% and 90% points. Its count includes its share of the bonds, so a formally empty shell has one too.", "What a shell has below the lowest energy that is counted, as in the 2s bands of N, O and F, is left out, so its count can be short.", "Energies are from the valence-band top, and states are counted down to −12 eV, or −17 for K 3p and Pb 6s. A shell may have gaps between its marks, so its centre is a mean and needn't be a level. Weight in a distant band can pull a mark far out, and the centre too.", "The shares of the highest filled and the lowest empty state are means over any states that are degenerate with them. Those within 0.3 eV can differ, since a flatter band nearby can outweigh that state.", "The rest of the states lies in shells that aren't named, such as most elements' outer s, or in no orbital, as between the atoms. Most metals' empty p shells aren't projected on, so their neighbours' counts and shares take in part of that weight.", "These states are calculated without spin–orbit coupling, which would split Pb 6p.", "The remaining notes are on the crystal's structure and ground state.", "The gap in r²SCAN is typically 20 to 30% too narrow, by our tests.", "With spin–orbit coupling a gap in r²SCAN is usually too narrow, so it needn't be nearer the real one than the gap without."], "values": {"filled_shells": {"K 3p": {"electrons_per_atom": 6.0, "centre_eV": -11.52, "lower_mark_eV": -11.8, "upper_mark_eV": -11.3}, "Pb 6s": {"electrons_per_atom": 1.9, "centre_eV": -4.91, "lower_mark_eV": -7.8, "upper_mark_eV": -0.2}, "Pb 6p": {"electrons_per_atom": 0.9, "centre_eV": -3.5, "lower_mark_eV": -6.4, "upper_mark_eV": -1.0}, "P 3p": {"electrons_per_atom": 1.1, "centre_eV": -5.08, "lower_mark_eV": -8.8, "upper_mark_eV": -2.5}, "O 2p": {"electrons_per_atom": 5.1, "centre_eV": -2.74, "lower_mark_eV": -6.4, "upper_mark_eV": -0.6}}, "shares_within_0.3_eV_of_the_valence_band_top_percent": {"O 2p": 78, "Pb 6s": 16, "Pb 6p": 2, "P 3p": 1, "the rest": 3}, "shares_within_0.3_eV_of_the_conduction_band_bottom_percent": {"Pb 6p": 69, "O 2p": 8, "P 3p": 2, "Pb 6s": 1, "the rest": 19}, "shares_of_the_highest_filled_state_percent": {"O 2p": 82, "Pb 6s": 13, "Pb 6p": 2, "the rest": 2}, "shares_of_the_lowest_empty_state_percent": {"Pb 6p": 69, "O 2p": 9, "P 3p": 1, "the rest": 21}}, "structure": {"cell": {"a": 5.646, "b": 6.928, "c": 10.053, "alpha": 103.23, "beta": 98.32, "gamma": 105.92}, "sites": [["K", "2i", 0.112, 0.2655, 0.0047], ["K", "2i", 0.329, 0.5925, 0.7672], ["Pb", "2i", 0.139, 0.1442, 0.378], ["P", "2i", 0.2742, 0.6722, 0.3732], ["P", "2i", 0.4834, 0.8877, 0.176], ["O", "2i", 0.0565, 0.7601, 0.3529], ["O", "2i", 0.2015, 0.4477, 0.279], ["O", "2i", 0.2461, 0.9851, 0.817], ["O", "2i", 0.3086, 0.0239, 0.1844], ["O", "2i", 0.3771, 0.6915, 0.0541], ["O", "2i", 0.3857, 0.6955, 0.5244], ["O", "2i", 0.4962, 0.1868, 0.6802]], "relaxed_in": "r²SCAN", "starting_structure": "a guess, made by putting other elements into another crystal's structure, and relaxing or resizing it with learned potentials"}, "ground_state": {"method": "r²SCAN", "program": "our DFT code", "energy_above_hull_meV_per_atom": 0, "magnetic_order": "none"}, "notes_on_the_results": {"notes": ["The highest energy at which K 3p holds most of the states is −11.29 eV, and the next band begins 1.65 eV above that."]}, "run_times": {"this_property": ["Our DFT code, r²SCAN single point with density of states (24 atoms, 60 k-points, 594-point k-mesh for the density of states): 66 s on 16 vCPUs (Intel Xeon)."]}}